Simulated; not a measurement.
{"series": "Adsorption of the hydrides of C, N, O and F on fluorinated wurtzite ZnO(10-10), with 11.9 F per nm², beyond DFT", "what_changes": "the element", "about": "These values are gathered from the members' own records, and the series may have further members that aren't given here. A pair of members is compared in the methods that have both. The methods disagree on it if two put it in opposite orders, each by more than any stated margin, and it's otherwise too close to tell if one is within that margin. Signs are counted likewise. A percentage is null where the mean size is within the margin. Agreement between methods doesn't show that they're right.", "quantities": [{"quantity": "adsorption energy, in eV", "methods_and_checks": ["Plane-wave PAW DFT, with one adsorbate in a periodic slab's cell. A learned potential proposed the poses, r²SCAN+rVV10 relaxed the best, and the other functionals took its lowest structure, which they relaxed again on metals and left as it was elsewhere, so another form may be lower in them. Each value is for the lowest structure found in which the adsorbate stays whole, counted from the clean slab and the free adsorbate, and is negative for binding. A member that reacted in every start, or in effect in its lowest structure, is missing. Reactions weren't searched for and no barrier was calculated, so a member with no remark on a lower product may be only metastable too. Members can also differ in their cell, as each one's coverage shows, and unlike surfaces in their slab's thickness and in how fully they're ended. The methods beyond DFT are single points on r²SCAN+rVV10's structures. The RPA takes the whole slab and PBEsol's orbitals, and rSE adds renormalised single excitations. A CCSD(T)-corrected value is RPA+rSE's on the slab, or failing that r²SCAN+rVV10's, plus CCSD(T)'s difference from it on a capped cluster."], "members": [{"member": "NH3", "note": "0.7 per nm²; N bonded to the surface's Zn at 2.01 Å, hydrogen-bonded, with 1 Zn–O bond of the slab opened; counted from a metastable form of the clean slab; in r²SCAN+rVV10 its class is unchecked against measurements; in RPA+rSE its class is unchecked against measurements", "RPA+rSE": -1.24, "RPA": -1.22, "r²SCAN+rVV10": -1.34, "rev-vdW-DF2": -1.3, "RPBE-D3": -1.29, "HSE06-D3": -1.3, "ωB97M-V": -1.34}, {"member": "H2O", "note": "0.7 per nm²; O bonded to the surface's Zn at 2.03 Å, hydrogen-bonded; counted from a metastable form of the clean slab; in r²SCAN+rVV10 its class is unchecked against measurements; in RPA+rSE its class is unchecked against measurements", "RPA+rSE": -0.76, "RPA": -0.62, "r²SCAN+rVV10": -0.88, "rev-vdW-DF2": -0.7, "RPBE-D3": -0.66, "HSE06-D3": -0.73, "ωB97M-V": -0.75}, {"member": "HF", "note": "0.7 per nm²; hydrogen-bonded; counted from a metastable form of the clean slab; the search also met a lower product of a reaction, at -1.30 eV in r²SCAN+rVV10; in r²SCAN+rVV10 its class is unchecked against measurements; in RPA+rSE its class is unchecked against measurements", "RPA+rSE": -0.52, "RPA": -0.37, "r²SCAN+rVV10": -0.61, "rev-vdW-DF2": -0.41, "RPBE-D3": -0.33, "HSE06-D3": -0.43, "ωB97M-V": -0.53}], "agreement": {"margin": 0.05, "all methods": {"on_each_member's_sign": {"agree": 3, "disagree": 0}, "on_each_pair's_order": {"agree": 3, "disagree": 0}}, "RPA against RPA+rSE": {"on_each_member's_sign": {"agree": 3, "disagree": 0}, "on_each_pair's_order": {"agree": 3, "disagree": 0}, "mean_difference": 0.103, "mean_absolute_difference_as_percent_of_the_mean_size": 12.3, "mean_absolute_difference_in_changes_between_members_as_percent_of_their_mean_size": 18.1}, "r²SCAN+rVV10 against RPA+rSE": {"on_each_member's_sign": {"agree": 3, "disagree": 0}, "on_each_pair's_order": {"agree": 3, "disagree": 0}, "mean_difference": -0.103, "mean_absolute_difference_as_percent_of_the_mean_size": 12.3, "mean_absolute_difference_in_changes_between_members_as_percent_of_their_mean_size": 4.2}, "rev-vdW-DF2 against RPA+rSE": {"on_each_member's_sign": {"agree": 3, "disagree": 0}, "on_each_pair's_order": {"agree": 3, "disagree": 0}, "mean_difference": 0.0367, "mean_absolute_difference_as_percent_of_the_mean_size": 9.1, "mean_absolute_difference_in_changes_between_members_as_percent_of_their_mean_size": 23.6}, "RPBE-D3 against RPA+rSE": {"on_each_member's_sign": {"agree": 3, "disagree": 0}, "on_each_pair's_order": {"agree": 3, "disagree": 0}, "mean_difference": 0.08, "mean_absolute_difference_as_percent_of_the_mean_size": 13.5, "mean_absolute_difference_in_changes_between_members_as_percent_of_their_mean_size": 33.3}, "HSE06-D3 against RPA+rSE": {"on_each_member's_sign": {"agree": 3, "disagree": 0}, "on_each_pair's_order": {"agree": 3, "disagree": 0}, "mean_difference": 0.02, "mean_absolute_difference_as_percent_of_the_mean_size": 7.1, "mean_absolute_difference_in_changes_between_members_as_percent_of_their_mean_size": 20.8}, "ωB97M-V against RPA+rSE": {"on_each_member's_sign": {"agree": 3, "disagree": 0}, "on_each_pair's_order": {"agree": 3, "disagree": 0}, "mean_difference": -0.0333, "mean_absolute_difference_as_percent_of_the_mean_size": 4.8, "mean_absolute_difference_in_changes_between_members_as_percent_of_their_mean_size": 15.3}}}]}